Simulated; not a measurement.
{"reaction": "HfH2(CH3O)2 + BH3 → HfH3(CH3O) + BH2OCH3", "what": "Exchange of ligands in the gas: CH3O on Hf changes places with H on the B of BH3.", "about": "One reaction of two uncharged molecules in the gas. The first is a precursor for atomic layer or chemical vapour deposition, a fragment of one or the product of its earlier exchanges, and the other a co-reactant, etchant, by-product or radical that it may meet. Such reactions run where doses overlap, and are only analogues of those on a surface. The reaction was listed by rule, so the same pair may react faster in another way, and its molecules may never have been made. Each is taken as a monomer, though some, such as BH3 and many of Al's, dimerise. Formulas show which atoms are joined, and no multiple bonds.", "method": {"program": "PySCF 2.15.1, in Gaussian basis sets with density fitting. Elements beyond Kr have scalar-relativistic core potentials, and lighter ones no relativity.", "search": "The learned potential OrbMol-v2 searched each molecule's shapes, conformers and spins. It sought the path from random guesses with the bonds half made, and by drawing the free molecules together, and followed each saddle down on both sides. Isomers of one complex are taken to interconvert freely.", "structures": "The lowest few forms of each molecule and the lowest path's saddles were relaxed in ωB97X-D3(BJ), in def2-TZVP with def2-SVP on C and H. So were that path's intermediates, and the reactants' complex and the deepest one where the potential binds them by over 34 kJ/mol, in one whole spin. That functional also gave the harmonic vibrations (by finite differences), the dipoles, the Mayer bond orders and the Hirshfeld charges, whose free atoms are spherical, spin-restricted Hartree–Fock ones.", "energies": "Single points on those structures in def2-TZVPD, with no counterpoise correction. ωB97M-V is the main method, and each molecule has the spin that is lowest in it. Open shells are unrestricted, and so is a singlet saddle, pair's complex or molecule with a partly filled d shell, where ωB97X-D3(BJ) finds that lower. Those states were tested for stability only in that functional, from which the others start. The d⁰ molecules of Cr, Ru and Os were tested too, unless a doubt says otherwise, but are taken as open shells only where all four functionals prefer that by 8 kJ/mol or more, since exact exchange favours it. Other singlet molecules are restricted and untested. r²SCAN has no exact exchange, and usually puts barriers too low. Spin–orbit coupling is left out, but for the levels of free O, OH and halogen atoms, which are from separate first-order PBE0 runs in our DFT code.", "CCSD(T)": "On restricted Hartree–Fock orbitals with a frozen core, in def2-TZVPP, plus MP2's change on going to def2-QZVPP. It isn't extrapolated to a complete basis. Transition metals' outer s and p shells, and the d shells of Ga to Br and In to I, are correlated in these valence bases with no counterpoise correction, which overbinds their saddles and complexes (by up to 26 kJ/mol, or 39%, in a few tests in MP2).", "thermal_terms": "Ideal gases at 1 bar, of rigid rotors with unscaled harmonic vibrations, each in one conformer. The entropy of modes under about 100 cm⁻¹ is damped by Grimme's formula. All the methods share these terms.", "rates": "Transition-state theory from the free reactants over each saddle, with Eckart's tunnelling. That is in series with their meeting, as hard spheres 5 Å across, and with the products' parting, by detailed balance with such a meeting (or for a single product, with its falling apart at kT/h). They're forward rates, in the limit of high pressure, with any complex in a steady state. An error of 10 kJ/mol changes one eightfold at 300 °C. The shared entropies' error can be tenfold too, and isn't in the spread."}, "known_errors": ["Against measurements on small molecules, ωB97M-V missed three of our five marks. Its reaction enthalpies are off by 7 kJ/mol on average (8%) in 27 cases with no transition metal, which passed, and by 20 (24%) in 14 with one, which missed. Its 16 rates of abstraction are off threefold on average, which passed. Its 12 other rates are off twentyfold, and their changes between like cases by 106%, which missed. The worst are its only two of transition metals: Ti(NMe2)4 with NH3 is ten million times too slow, for no known reason, and Fe(CO)4 with H2, which changes spin, 20,000 times too fast. Its 20 activation energies are off by 7 kJ/mol (42%), which missed. In that order CCSD(T), which lacks that Ti case, is off by 6%, 16%, elevenfold, eightfold and 21%. Four more cases have no calculated rate. Nearly all the rates are of silanes and germanes, and none is of Mo, W, Ru, Rh or Ir, nor of an exchange between centres, a silylation, an addition to an oxo or a transfer of O.", "In 47 random cases with a rate, most of them small, a separate search from other random starts gave one over ten times higher in 1 (2%), by 300,000 times, and over ten times lower in 2.", "DFT refines only the potential's lowest saddle for a stage, unless that fails. "], "molecules": {"HfH2(CH3O)2": {"spin": "singlet", "reacting_bonds": ["Hf–O 1.91 Å, order 1.07"], "charges_e": ["Hf +0.74"], "dipole_D": 3.27, "symmetry_number": 2}, "BH3": {"spin": "singlet", "reacting_bonds": ["B–H 1.20 Å, order 0.98"], "charges_e": ["B +0.18"], "dipole_D": 0.0, "symmetry_number": 6}, "HfH3(CH3O)": {"spin": "singlet", "reacting_bonds": ["Hf–H 1.87 Å, order 0.96"], "charges_e": ["Hf +0.73"], "dipole_D": 2.43, "symmetry_number": 3}, "BH2OCH3": {"spin": "singlet", "reacting_bonds": ["B–O 1.34 Å, order 1.38"], "charges_e": ["B +0.19"], "dipole_D": 1.76, "symmetry_number": 1}}, "reaction_enthalpy_at_298_K_kJ_mol": {"ωB97M-V": 47.1, "PW6B95-D3(BJ)": 46.7, "PBE0-D3(BJ)": 46.2, "r²SCAN-D4": 51.2, "CCSD(T)": 57.7, "range": "11.5 kJ/mol, 23% of their mean size", "signs": "agree"}, "of_which_zero_point_kJ_mol": 4.5, "reaction_entropy_at_298_K_J_mol_K": -7.3, "ωB97M-V_reaction_free_energy_at_1_bar_kJ_mol": {"100 °C": 49.1, "200 °C": 49.0, "300 °C": 48.7, "400 °C": 48.4}, "paths": [{"whole_spin": "singlet", "tries": 88, "path": "The lowest found. A lower one may exist.", "stages": [{"no_barrier": "On the potential the free reactants can fall together into an intermediate with both the old and the new bonds with no barrier. ωB97X-D3(BJ) single points at 18 places on that approach, from +2 to -141 kJ/mol over those molecules in their lowest spins, show none over 4 kJ/mol, though one between two of them wouldn't show, and that functional and basis tend to bind more than ωB97M-V does."}, {"no_barrier": "On the potential the free products can fall together into an intermediate with both the old and the new bonds with no barrier. ωB97X-D3(BJ) single points at 26 places on that approach, from +2 to -189 kJ/mol over those molecules in their lowest spins, show none over 4 kJ/mol, though one between two of them wouldn't show, and that functional and basis tend to bind more than ωB97M-V does."}], "lowest_complexes_found": [{"what": "the reactants' complex", "enthalpy_over_the_free_reactants_at_298_K_kJ_mol": {"ωB97M-V": -216.5, "PW6B95-D3(BJ)": -229.6, "PBE0-D3(BJ)": -234.8, "r²SCAN-D4": -235.8, "range": "19.3 kJ/mol, 8% of their mean size", "signs": "agree"}, "entropy_at_298_K_J_mol_K": -156.4, "parting": ["Hf–O 1.91 Å, order 1.10", "B–H 1.26 Å, order 0.67"], "forming": ["Hf–H 2.11 Å, order 0.29", "B–O 3.59 Å, order 0.00"], "other_bonds_between_the_two": ["Hf–B 2.33 Å, order 0.49", "Hf–H 2.19 Å, order 0.22", "H–B 1.24 Å, order 0.74"], "charge_on_the_first_reactants_atoms_e": 0.19}, {"what": "an intermediate with both the old and the new bonds", "enthalpy_over_the_free_reactants_at_298_K_kJ_mol": {"ωB97M-V": -116.2, "PW6B95-D3(BJ)": -124.8, "PBE0-D3(BJ)": -129.1, "r²SCAN-D4": -126.8, "range": "12.9 kJ/mol, 10% of their mean size", "signs": "agree"}, "entropy_at_298_K_J_mol_K": -177.4, "parting": ["Hf–O 2.18 Å, order 0.46", "B–H 1.27 Å, order 0.73"], "forming": ["Hf–H 2.18 Å, order 0.25", "B–O 1.51 Å, order 0.79"], "other_bonds_between_the_two": ["Hf–B 2.39 Å, order 0.29", "Hf–H 2.24 Å, order 0.21"], "charge_on_the_first_reactants_atoms_e": 0.14}]}], "rates": {"no_saddle": "The methods enter only by the reaction's free energy, so their agreement says nothing of the rate's error.", "°C": [100, 200, 300, 400], "log10_rate_constant_cm3_per_molecule_and_s": {"ωB97M-V": [-16.3, -14.8, -13.8, -13.1], "PW6B95-D3(BJ)": [-16.3, -14.7, -13.7, -13.0], "PBE0-D3(BJ)": [-16.2, -14.7, -13.7, -13.0], "r²SCAN-D4": [-16.9, -15.2, -14.2, -13.4], "CCSD(T)": [-17.8, -16.0, -14.8, -13.9], "range": [1.6, 1.3, 1.1, 0.9]}, "ωB97M-V_log10_chance_per_collision": [-7.1, -5.6, -4.7, -4.0], "ωB97M-V_limited_at_300_°C_by": "the products' parting, so this is only a ceiling, and the need to line up can make the real rate far lower"}, "doubts": ["Some of these results are doubtful; see the notes after them."], "notes_on_the_results": {"doubts": ["At 100 °C and 1 bar a complex's free energy in ωB97M-V is 158 kJ/mol under both the free reactants' and the products'. So once collisions have cooled it the pair can be held there, and the products may come far more slowly than this rate, which counts only free reactants."]}, "run_times": ["search over shapes, conformers and spins, with the learned potential OrbMol-v2, 4 runs (4 to 13 atoms): 12 to 34 s each on 4 vCPUs (AMD EPYC, Intel Xeon).", "ωB97X-D3(BJ) relaxations and vibrations, and single points in four functionals, in PySCF (13 atoms): 307 s on 8 vCPUs (AMD EPYC).", "ωB97X-D3(BJ) relaxations and vibrations, and single points in four functionals, in PySCF, 3 runs (4 to 9 atoms): 14 to 253 s each on 4 vCPUs (AMD EPYC, Intel Xeon).", "search for a reaction's path, with the learned potential OrbMol-v2 (17 atoms): 422 s on 16 vCPUs (AMD EPYC).", "ωB97X-D3(BJ) single points along a path, in PySCF, 2 runs (17 atoms): 296 to 433 s each on 8 vCPUs (Intel Xeon).", "ωB97X-D3(BJ) relaxation of a complex, its vibrations, and single points in four functionals, in PySCF, 2 runs (17 atoms): 1,074 to 1,117 s each on 8 vCPUs (Intel Xeon).", "CCSD(T) in a triple-zeta basis, and MP2 in that and a quadruple-zeta one, in PySCF (13 atoms): 1,417 s on 16 vCPUs (Intel Xeon).", "CCSD(T) in a triple-zeta basis, and MP2 in that and a quadruple-zeta one, in PySCF, 2 runs (4 to 8 atoms): 5 to 63 s each on 4 vCPUs (AMD EPYC).", "CCSD(T) in a triple-zeta basis, and MP2 in that and a quadruple-zeta one, in PySCF (9 atoms): 240 s on 8 vCPUs (AMD EPYC)."]}